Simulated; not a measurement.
{"material": "Fm-3m NiO(100) on R-3m CuAlO₂(01-12)", "family": "junctions of semiconductors and insulators", "design": {"substrate": "CuAlO2", "film": "NiO", "fit": 1}, "method": "One abrupt interface between two stoichiometric slabs in vacuum, at 0 K, with the film strained to the substrate. Indices are on the axes of each space group's standard setting. Each crystal was relaxed beforehand in r²SCAN+rVV10 in VASP. The learned potential PET-MAD ranked its faces and endings, and with D3 chose the arrangement, and but for magnetic metals and some other magnets set the film's thinning and inner displacements and each slab's far face, which DFT holds as they are. r²SCAN+rVV10 in our DFT code (PAW, 480 eV, dipole correction) relaxed up to 6 Å on each side of the interface, and the same atoms of each slab alone, for up to three pairs of endings. The values are those of the pair with the highest work of separation less the cost of its two cuts, which is the potential's less what the bare slabs gain in DFT. Band edges are those of the unstrained bulk crystals in HSE06, plus any spin–orbit shift from r²SCAN in VASP, lined up by the atoms' potentials in each slab's middle, and followed to the interface along any field there.", "check_against_measurements": {"summary": "The valence offsets were compared with published measurements on 103 pairs, whatever face was measured, and the conduction offsets on 40, many of them derived from measured gaps. They were 0.91 and 0.93 eV off (root mean square). Half of the valence offsets were within 0.38 eV, but 19 missed by over 1 eV, and the worst by 3.9 eV. Sorted afterwards, those with a face that is said to be made neutral by a partly filled plane, or with a warning of a field, did no better than predicting no change, and those with a gap of over 6 eV were about 1.2 eV off. The work and the dipole are unchecked. About a fifth of the library was added after this comparison: most of its magnets, ordered alloys and semimetals, every crystal of over 24 atoms, and those with Pr, Nd or a noble gas.", "properties": {"valence offset": {"bar": "missed, with a mean error in a change of 0.92 eV, against a bar of 0.35 and 1.76 for predicting no change", "least_change_taken_as_resolved": "0.95 eV"}, "conduction offset": {"bar": "missed, with a mean error in a change of 0.70 eV, against a bar of 0.35 and 1.42 for predicting no change", "least_change_taken_as_resolved": "0.95 eV"}}}, "known_limit": "Our DFT code often warns that a k-mesh, which is shifted off Γ, lacks the crystal's symmetry. For 107 bulk crystals with that warning, the HSE06 gaps were within 0.1 eV of VASP's. Its effect on the slabs is untested.", "warnings": ["HSE06 can miss a magnet's gap by over 1 eV. It makes those of iron(III)'s and chromium(III)'s oxides too wide, and those of manganese(II)'s compounds too narrow.", "Nothing tests how far the two crystals would react in time, or whether this interface could be grown. Other faces, endings or oxygen contents can give very different values."], "substrate": {"formula": "CuAlO2", "space_group": "R-3m", "lattice_lengths_A": [2.834, 2.834, 16.945], "face": "(01-12)", "cells_in_the_ending": 1, "outer_planes_before_relaxing": "O, CuAl at 0.5 Å, O at 1.0 Å, O at 2.4 Å", "on_the_relaxed_bare_face": "each element's outermost atom lies at a depth of 0.0 Å for O, 0.5 Å for Cu and 0.6 Å for Al", "hse06_gap_eV": 3.5, "r2scan_rvv10_gap_without_spin_orbit_coupling_eV": 2.24, "spin_orbit_coupling_included": true, "bare_ionisation_energy_eV": 5.93, "bare_electron_affinity_eV": 2.43}, "film": {"formula": "NiO", "space_group": "Fm-3m", "lattice_lengths_A": [4.149, 4.149, 4.149], "face": "(100)", "cells_in_the_ending": 1, "outer_planes_before_relaxing": "Ni₂O₂, Ni₂O₂ at 2.1 Å", "on_the_relaxed_bare_face": "each element's outermost atom lies at a depth of 0.0 Å for O and 0.0 Å for Ni", "space_group_note": "The group is that without the spins. The cell was relaxed in a magnetic order of lower symmetry.", "note": "The lattice lengths are the unstrained crystal's, and the bare levels the strained film's.", "hse06_gap_eV": 4.63, "r2scan_rvv10_gap_without_spin_orbit_coupling_eV": 2.4, "spin_orbit_coupling_included": false, "bare_ionisation_energy_eV": 6.03, "bare_electron_affinity_eV": 1.41}, "fit": "1 cell of NiO(100) on 1 of CuAlO₂(01-12), with [011] along [2-1-10], in 16.7 Å² and 68 atoms; the film is strained by +0.3% and −3.5% in the plane and +1.0% along its normal", "values": {"valence_offset_eV": -1.18, "conduction_offset_eV": -0.05, "work_of_separation_J_per_m2": 1.95, "shortest_distance_across_A": 1.96, "interface_dipole_eV": -1.07, "alignment": "between types I and II, as the two conduction edges are nearly level"}, "standard_errors": {}, "definitions": {"valence_offset_eV": "The film's valence edge less the substrate's.", "conduction_offset_eV": "The film's conduction edge less the substrate's.", "work_of_separation_J_per_m2": "The energy to part the interface into two relaxed slabs, with the film still strained.", "shortest_distance_across_A": "The shortest distance between an atom of the substrate and one of the film.", "interface_dipole_eV": "How far joining raises the film's levels against the substrate's, from where a common vacuum level puts them."}, "search": ["the learned potential PET-MAD, with D3's dispersion, relaxed 32 placings, and has a work of separation of 1.74 J/m² for this one", "CuAlO₂ ends, before relaxing and in one cell of its face, in O, CuAl at 0.5 Å, O at 1.0 Å, O at 2.4 Å", "NiO ends, before relaxing and in one cell of its face, in Ni₂O₂, Ni₂O₂ at 2.1 Å", "the potential has no spin, and was given Mg in place of Ni"], "other_endings": [], "bonding": "shortest distance across 1.96 Å (Ni–O, the film's atom first); contacts within 1.17 times their covalent radii and 0.7 Å of both atoms' shortest: Ni–O 6.0 per nm² at 1.96 Å, O–Al 6.0 per nm² at 1.98 Å, Ni–Cu 6.0 per nm² at 2.68 Å", "magnetism": ["bulk NiO is antiferromagnetic, with 1.6 µB on Ni, which came lowest from 3 collinear starts in VASP's r²SCAN before it was relaxed, by 170 meV for each magnetic atom; longer and non-collinear orders weren't tried, and the real crystal's may differ", "in our DFT code's spheres, which differ from VASP's, its magnetic atoms nearest the interface have 1.5 to 1.6 µB on Ni, against 1.5 µB on Ni at the bare face; inside the slab they have 1.6 µB on Ni", "NiO's cells are counted as magnetic ones, and its slab's moments needn't cancel", "with spins started as in the bulk, the joined cell has 0.0 µB, and its parts 0.0"], "moments_of_the_structures_atoms_bohr_magnetons": [0.0, 0.0, -0.0, 0.0, -0.0, 0.0, -0.0, -0.0, -0.0, 0.0, 0.0, -0.0, 0.0, 0.0, 0.0, 0.0, 0.0, 0.0, 0.0, 0.0, 0.0, 0.0, -0.0, 0.0, 0.0, 0.01, 0.0, -0.0, 0.01, 0.04, 0.0, -0.05, 1.55, 0.06, -1.55, -0.06, 1.56, -0.03, -1.56, 0.03, 1.55, -0.0, -1.55, 0.0, 1.56, -0.0, -1.56, 0.0, 1.56, -0.0, -1.56, -0.0, 1.56, -0.0, -1.55, -0.0, 1.56, 0.02, -1.55, 0.01, 1.55, 0.02, -1.54, 0.01, 1.51, -0.08, -1.55, 0.03], "structure": {"cell_A": [[2.834, 0.0, 0.0], [0.0, 5.881, 0.0], [0.0, 0.0, 50.4]], "symbols": "O Cu Al O O Cu Al O O Cu Al O O Cu Al O O Cu Al O O Cu Al O O Cu Al O O Cu Al O Ni O Ni O Ni O Ni O Ni O Ni O Ni O Ni O Ni O Ni O Ni O Ni O Ni O Ni O Ni O Ni O Ni O Ni O", "substrate_atoms": 32, "positions_from_the_learned_potential_A": [[1.42, 2.82, 7.11], [1.42, 1.03, 7.6], [2.83, 3.79, 7.68], [1.42, 5.09, 8.02], [2.83, 3.54, 9.51], [0.0, 1.75, 9.98], [1.42, 4.71, 9.95], [2.83, 5.85, 10.46], [1.42, 4.25, 11.81], [1.42, 2.47, 12.32], [0.0, 5.41, 12.32], [1.42, 0.68, 12.83], [0.0, 4.94, 14.16], [0.0, 3.15, 14.67], [1.42, 0.21, 14.67], [0.0, 1.36, 15.19], [1.42, 5.62, 16.51], [1.42, 3.83, 17.03], [0.0, 0.89, 17.03], [1.42, 2.04, 17.55], [0.0, 0.42, 18.87], [0.0, 4.51, 19.39], [1.42, 1.57, 19.39], [2.83, 2.73, 19.91], [1.42, 1.12, 21.26], [1.42, 5.2, 21.7], [2.83, 2.29, 21.75], [1.42, 3.41, 22.23], [2.83, 1.91, 23.74], [0.0, 0.08, 23.8], [1.42, 3.13, 24.12], [2.83, 4.25, 24.4], [0.0, 1.44, 43.28], [1.42, 5.85, 43.29], [0.0, 4.38, 43.28], [1.42, 2.91, 43.29], [1.42, 5.85, 41.16], [0.0, 4.38, 41.14], [1.42, 2.91, 41.16], [0.0, 1.44, 41.14], [0.0, 4.38, 39.04], [1.42, 2.91, 39.02], [0.0, 1.44, 39.04], [1.42, 5.85, 39.02], [1.42, 2.91, 36.91], [0.0, 1.44, 36.91], [1.42, 5.85, 36.91], [0.0, 4.38, 36.91], [0.0, 1.43, 34.82], [1.42, 5.84, 34.82], [0.0, 4.37, 34.82], [1.42, 2.9, 34.82], [1.42, 5.84, 32.72], [0.0, 4.37, 32.72], [1.42, 2.9, 32.72], [0.0, 1.43, 32.72], [0.0, 4.36, 30.6], [1.42, 2.9, 30.62], [0.0, 1.43, 30.6], [1.42, 5.84, 30.61], [1.42, 2.89, 28.48], [0.0, 1.45, 28.5], [1.42, 5.85, 28.48], [0.0, 4.34, 28.48], [2.83, 1.39, 26.33], [1.42, 5.86, 26.48], [0.0, 4.43, 26.35], [1.42, 2.85, 26.18]], "relaxed_positions_A": [[1.42, 2.82, 7.11], [1.42, 1.03, 7.6], [2.83, 3.79, 7.68], [1.42, 5.09, 8.02], [2.83, 3.54, 9.51], [0.0, 1.75, 9.98], [1.42, 4.71, 9.95], [2.83, 5.85, 10.46], [1.42, 4.25, 11.81], [1.42, 2.47, 12.32], [0.0, 5.41, 12.32], [1.42, 0.68, 12.83], [0.0, 4.94, 14.16], [0.0, 3.15, 14.67], [1.42, 0.21, 14.67], [0.0, 1.36, 15.19], [1.42, 5.62, 16.51], [1.42, 3.83, 17.03], [0.0, 0.89, 17.03], [1.42, 2.04, 17.55], [0.0, 0.42, 18.87], [0.0, 4.51, 19.39], [1.42, 1.57, 19.39], [2.83, 2.73, 19.89], [1.42, 1.15, 21.25], [1.42, 5.24, 21.71], [2.83, 2.32, 21.75], [1.42, 3.46, 22.22], [2.83, 1.93, 23.65], [0.0, 0.13, 23.93], [1.42, 3.13, 24.13], [2.83, 4.27, 24.43], [-0.0, 1.43, 43.22], [1.42, 5.84, 43.23], [-0.0, 4.37, 43.22], [1.42, 2.9, 43.23], [1.42, 5.84, 41.11], [-0.0, 4.37, 41.09], [1.42, 2.9, 41.11], [-0.0, 1.43, 41.09], [0.0, 4.37, 38.99], [1.42, 2.9, 38.97], [0.0, 1.43, 38.99], [1.42, 5.84, 38.97], [1.42, 2.9, 36.86], [0.0, 1.43, 36.86], [1.42, 5.84, 36.86], [0.0, 4.37, 36.86], [0.0, 1.43, 34.76], [1.42, 5.84, 34.76], [0.0, 4.37, 34.76], [1.42, 2.9, 34.76], [1.42, 5.83, 32.67], [0.0, 4.36, 32.67], [1.42, 2.89, 32.67], [0.0, 1.42, 32.67], [0.0, 4.35, 30.57], [1.42, 2.88, 30.57], [0.0, 1.41, 30.57], [1.42, 5.82, 30.58], [1.42, 2.86, 28.46], [0.0, 1.43, 28.46], [1.42, 5.81, 28.5], [0.0, 4.3, 28.48], [2.83, 1.3, 26.34], [1.42, 5.77, 26.53], [0.0, 4.32, 26.39], [1.42, 2.75, 26.08]], "largest_force_eV_per_A": 0.058}, "run_times": ["structure search with the learned potential PET-MAD and D3 (68 atoms): 158 s on 16 vCPUs (AMD EPYC).", "r²SCAN+rVV10 potentials and edges of a bulk crystal in our DFT code, 2 runs (4 atoms): 5 to 7 s each on 16 vCPUs (AMD EPYC).", "HSE06 band edges of a bulk crystal in our DFT code, 2 runs (4 atoms): 6 to 9 s each on 16 vCPUs (AMD EPYC).", "r²SCAN+rVV10 relaxation of a slab in our DFT code, 3 runs (32 to 68 atoms): 25 to 505 s each on 16 vCPUs (AMD EPYC).", "r²SCAN+rVV10 single point of a slab in our DFT code, 3 runs (32 to 68 atoms): 12 to 148 s each on 16 vCPUs (AMD EPYC)."]}